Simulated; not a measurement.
{"formula": "NbNi6In", "space_group": "P4/mmm", "property": "orbital make-up of the electronic states", "method": {"name": "r²SCAN, with Löwdin's projections of the states", "program": "our DFT code", "known_error": "In our tests on 61 crystals, our DFT code and VASP agreed within 0.05 eV on a centre and 1 point on a share nine times in ten, but another choice of orbitals often changes a share by 10 to 60% of itself, and typically moves a centre by 0.1 eV, or by 0.3 for an early metal's d and 0.7 for a metal's p."}, "notes": ["Our DFT code projects the states on free atoms' orbitals, made orthogonal by Löwdin's method, and our own script averages over energy, so counts and shares are approximate.", "A shell's centre is the mean energy of the middle 80% of its filled states, over all its element's atoms, and its marks are the means around their 10% and 90% points. Its count includes its share of the bonds, so a formally empty shell has one too.", "Energies are from the Fermi level, and states are counted down to −12 eV, or −17 for Nb 4d, In 5s and In 5p. A shell may have gaps between its marks, so its centre is a mean and needn't be a level. Weight in a distant band can pull a mark far out, and the centre too.", "Densities of states are of both spins, and are converged to about 5%, except beside narrow peaks and in dips. Those at the Fermi level are averaged over about 0.1 eV, so beside a steep edge they take in its tail.", "The rest of the states lies in shells that aren't named, such as most elements' outer s, or in no orbital, as between the atoms. Most metals' empty p shells aren't projected on, so their neighbours' counts and shares take in part of that weight.", "These states are calculated without spin–orbit coupling, which would split In 5p."], "structure": {"cell": {"a": 3.667, "c": 7.309}, "sites": [["Nb", "1a", 0, 0, 0], ["Ni", "1c", 0.5, 0.5, 0], ["Ni", "1d", 0.5, 0.5, 0.5], ["Ni", "4i", 0, 0.5, 0.2406], ["In", "1b", 0, 0, 0.5]], "relaxed_in": "r²SCAN", "starting_structure": "a guess, made by putting other elements into a structure that a learned potential had relaxed, and scaling its cell"}, "values": {"filled_shells": {"Nb 4d": {"electrons_per_atom": 4.4, "centre_eV": -3.56, "lower_mark_eV": -5.2, "upper_mark_eV": -1.4}, "Ni 3d": {"electrons_per_atom": 8.9, "centre_eV": -2.06, "lower_mark_eV": -3.8, "upper_mark_eV": -0.8}, "In 5s": {"electrons_per_atom": 1.3, "centre_eV": -6.86, "lower_mark_eV": -9.4, "upper_mark_eV": -2.4}, "In 5p": {"electrons_per_atom": 2.5, "centre_eV": -4.18, "lower_mark_eV": -7.2, "upper_mark_eV": -1.6}}, "states_at_the_fermi_level_per_eV_per_atom": 0.14, "mean_states_per_eV_per_atom_in_ranges_from_the_fermi_level": {"−1.5 to 0 eV": 1.58, "−0.3 to 0 eV": 0.29, "0 to 0.3 eV": 0.17, "0 to 1.5 eV": 0.67}, "shares_at_the_fermi_level_percent": {"Ni 3d": 57, "In 5p": 17, "Nb 4d": 11, "In 5s": 2, "the rest": 13}, "states_at_the_fermi_level_per_eV_per_atom_of_its_element": {"Nb 4d": 0.13, "Ni 3d": 0.11, "In 5s": 0.019, "In 5p": 0.2}}, "ground_state": {"method": "r²SCAN", "program": "our DFT code", "energy_above_hull_meV_per_atom": 0, "magnetic_order": "none"}, "notes_on_the_results": {"notes": ["Within 1.5 eV of the Fermi level the density of states, per eV and atom and averaged over about 0.1 eV, is highest (3.08) at −1.30 eV. Within 1.5 eV of the Fermi level it is lowest (0.14) at +0.05 eV."]}, "run_times": {"this_property": ["Our DFT code, r²SCAN single point with density of states (8 atoms, 500 k-points, 2,916-point k-mesh for the density of states): 36 s on 4 vCPUs (AMD EPYC)."]}}